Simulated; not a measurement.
{"formula": "Sn4AsTe7", "space_group": "P-3m1", "property": "orbital make-up of the electronic states", "method": {"name": "r²SCAN+rVV10, with Löwdin's projections of the states", "program": "our DFT code", "known_error": "In our tests on 61 crystals, our DFT code and VASP agreed within 0.05 eV on a centre and 1 point on a share nine times in ten, but another choice of orbitals often changes a share by 10 to 60% of itself, and typically moves a centre by 0.1 eV, or by 0.3 for an early metal's d and 0.7 for a metal's p."}, "notes": ["Our DFT code projects the states on free atoms' orbitals, made orthogonal by Löwdin's method, and our own script averages over energy, so counts and shares are approximate.", "A shell's centre is the mean energy of the middle 80% of its filled states, over all its element's atoms, and its marks are the means around their 10% and 90% points. Its count includes its share of the bonds, so a formally empty shell has one too.", "Energies are from the Fermi level, and states are counted down to −17 eV. A shell may have gaps between its marks, so its centre is a mean and needn't be a level. Weight in a distant band can pull a mark far out, and the centre too.", "Densities of states are of both spins, and are converged to about 5%, except beside narrow peaks and in dips. Those at the Fermi level are averaged over about 0.1 eV, so beside a steep edge they take in its tail.", "The rest of the states lies in shells that aren't named, such as most elements' outer s, or in no orbital, as between the atoms.", "These states are calculated without spin–orbit coupling, which would split Sn 5p and Te 5p."], "structure": {"cell": {"a": 4.219, "c": 24.16}, "sites": [["Sn", "2d", "1/3", "2/3", 0.1571], ["Sn", "2d", "1/3", "2/3", 0.4187], ["As", "1a", 0, 0, 0], ["Te", "1b", 0, 0, 0.5], ["Te", "2c", 0, 0, 0.2253], ["Te", "2d", "1/3", "2/3", 0.6502], ["Te", "2d", "1/3", "2/3", 0.9322]], "relaxed_in": "r²SCAN+rVV10", "starting_structure": "a guess, made by putting other elements into another crystal's structure, and relaxing or resizing it with learned potentials"}, "values": {"filled_shells": {"Sn 5s": {"electrons_per_atom": 1.7, "centre_eV": -6.73, "lower_mark_eV": -10.7, "upper_mark_eV": -1.3}, "Sn 5p": {"electrons_per_atom": 2.2, "centre_eV": -4.06, "lower_mark_eV": null, "upper_mark_eV": -1.4}, "As 4s": {"electrons_per_atom": 1.9, "centre_eV": -10.66, "lower_mark_eV": -13.4, "upper_mark_eV": -3.4}, "As 4p": {"electrons_per_atom": 3.0, "centre_eV": -3.88, "lower_mark_eV": -8.7, "upper_mark_eV": -1.5}, "Te 5s": {"electrons_per_atom": 1.8, "centre_eV": -11.17, "lower_mark_eV": -12.5, "upper_mark_eV": -6.6}, "Te 5p": {"electrons_per_atom": 4.2, "centre_eV": -2.72, "lower_mark_eV": -6.0, "upper_mark_eV": -0.8}}, "states_at_the_fermi_level_per_eV_per_atom": 0.39, "mean_states_per_eV_per_atom_in_ranges_from_the_fermi_level": {"−1.5 to 0 eV": 0.55, "−0.3 to 0 eV": 0.53, "0 to 0.3 eV": 0.41, "0 to 1.5 eV": 0.27}, "shares_at_the_fermi_level_percent": {"Te 5p": 61, "Sn 5s": 19, "Sn 5p": 10, "As 4p": 5, "Te 5s": 2, "As 4s": 1, "the rest": 3}, "states_at_the_fermi_level_per_eV_per_atom_of_its_element": {"Sn 5s": 0.22, "Sn 5p": 0.12, "As 4s": 0.055, "As 4p": 0.22, "Te 5s": 0.012, "Te 5p": 0.4}}, "ground_state": {"method": "r²SCAN+rVV10", "program": "our DFT code", "energy_above_hull_meV_per_atom": 8, "magnetic_order": "none"}, "notes_on_the_results": {"notes": ["Part of Sn 5p lies far down, among the s bands, which pull its lower mark down to −11.4 eV, so that isn't given as a value.", "Within 1.5 eV of the Fermi level the density of states, per eV and atom and averaged over about 0.1 eV, is highest (0.76) at −1.30 eV. Within 1.5 eV of the Fermi level it is lowest (0.056) at +0.95 eV."]}, "run_times": {"this_property": ["Our DFT code, r²SCAN+rVV10 single point with density of states (12 atoms, 300 k-points, 972-point k-mesh for the density of states): 33 s on 16 vCPUs (AMD EPYC)."]}}